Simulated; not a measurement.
{"subject": "a clean grain boundary", "material": "TiN (rock salt)", "boundary": "Σ17 (530)[001] symmetric tilt boundary", "method": "Plane-wave PAW DFT in our DFT code, at 0 K, without vibrations or spin–orbit coupling. The cell is a periodic bicrystal of 128 atoms, with two equivalent boundaries about 12 Å apart. r²SCAN relaxed its atoms (to 0.01 eV/Å, from a shaken start in place of the program's test for saddles) and its third vector, with the other two held at r²SCAN's bulk lattice. The boundary's energy is the bicrystal's excess over the perfect crystal, on the same k-points in the plane. The work of separation is the energy to part one boundary into two faces in the same repeat, so it has no plastic work and no larger reconstruction. The faces are as the cut leaves them, and may keep part of the boundary. They may also be rough, or rebuild within that repeat as they relax. r²SCAN relaxed the faces on a coarser mesh, and their energy is on the bicrystal's. The values in PBEsol and RPBE are single points on r²SCAN's structures, scaled evenly to each method's own bulk volume. The bicrystal's mesh has 60 k-points, a Gaussian smearing of 0.15 eV is extrapolated to none, and the smooth cutoff's middle is 510 eV in r²SCAN, 480 eV in PBEsol and 480 eV in RPBE. The search for lower electronic states was on for these energies.", "search": "Potentials only proposed the structures. 770 trials, many with annealing, varied the grains' slide and the boundary's number of atoms, in one coincidence cell alone, at the crystal's own composition. Most ran on the learned potential NEP89, and the learned potential PET-MAD ranked the best. The first two searches, which were independent, ended on the same energy. r²SCAN relaxed 3 candidates, and this is the lowest that ended soundly, or the simplest within 0.003 J/m² plus 0.7% of it. The cut is the weaker in r²SCAN of the two weakest that the potential found in 768 trials, in the boundary's own repeat and a larger one. It tried flat and wavy cuts, and others from annealing which side each atom goes to, on a fitted count of broken bonds.", "lab_check": "Our energies of conducting compounds' boundaries have no lab check, as we found no usable measurement.", "our_tests": "These are of samples from all our crystals. Of 62 boundaries searched again, about three times as long and from other seeds, 4 fell by 3 to 5% in energy and no other by over 1%. In 30, grains 1.7 times as thick changed the energy by 1.3% on average (at most 6.5%), and the excess volume by 0.03 Å (10% of its mean). Relaxing 13 again, with no symmetry and the program's own tolerances and test for saddles, left 12 within 0.5%, while one grain of the other transformed. On six, VASP's r²SCAN was within 3% of our DFT code's in the work of separation, and in the energy within 4%, or 0.003 J/m² for a twin of 0.02.", "doubts": ["Its work of separation is an upper bound, as a larger repeat or a further search may find a weaker cut."], "geometry": {"relation": "The upper grain is the lower one turned by 180° about the boundary's normal.", "disorientation_deg": 28.1, "lower_grain's_directions": {"x": "[001]", "y": "[3-50]"}, "r²SCAN_lattice_constants_A": [4.232, 4.232, 4.232], "in_series": ["symmetric tilt about [001], at 61.9° (the tilt angle, which is 0° on (100))"]}, "boundary_energy_J_m2": {"r²SCAN": 2.169, "PBEsol": 2.239, "RPBE": 1.817}, "work_of_separation_J_m2": {"r²SCAN": 2.22, "PBEsol": 2.25, "RPBE": 1.43}, "agreement": "The methods agree on the sign of the boundary's energy, and span 19% of r²SCAN's value. The methods agree on the sign of the work of separation, and span 37% of r²SCAN's value.", "r²SCAN_plain_faces": {"about": "r²SCAN relaxed the perfect crystal's slab, 14 Å thick or more and in its smallest repeat, at the flat cut on this plane that the potential found weakest. Where the grains' planes differ, it's the mean of their two slabs. They weren't rebuilt, and here lie well above the faces that the boundary's own cut leaves. The work to those faces is the work of that cleaving less the boundary's energy.", "work_of_cleaving_the_perfect_crystal_J_m2": 4.9, "work_of_separation_to_those_faces_J_m2": 2.73}, "r²SCAN_form": {"about": "A bond joins unlike atoms within 2.64 Å, so any between like atoms go uncounted. An atom is disturbed if its nearest shells, of twelve or more atoms, lie, as a root mean square, over a tenth of the shortest bond from their places in either grain. A hole's radius is the distance from its middle to the nearest nucleus. Counts are for one boundary.", "excess_volume_A3_per_A2": 0.52, "repeat_in_coincidence_cells": 1, "repeat's_area_A2": 52.2, "the_boundary's_plane_is": "a glide plane", "disturbed_atoms_per_nm2": 49.8, "net_bonds_missing_per_nm2": 15.3, "bonds_cut_in_separation_per_nm2": 19.1, "shortest_distances_A": {"bicrystal": {"N–N": 2.65, "N–Ti": 1.96, "Ti–Ti": 2.74}, "bulk": {"N–N": 2.99, "N–Ti": 2.12, "Ti–Ti": 2.99}}, "roomiest_hole's_radius_A": {"bicrystal": 2.15, "bulk": 1.83}}, "r²SCAN_sites": {"about": "The 12 most disturbed of the boundary's unlike sites, and then the bulk's.", "columns": ["element", "height_over_the_boundary_A", "in_each_repeat", "bonds", "shortest_bond_A", "mean_bond_A", "voronoi_volume_A3", "bader_charge_e"], "rows": [["Ti", 0.66, 2, 5, 1.96, 2.06, 10.5, 1.67], ["N", 0.62, 2, 5, 1.97, 2.05, 10.3, -1.69], ["Ti", 0.97, 2, 5, 2.08, 2.15, 11.9, 1.76], ["N", 0.92, 2, 5, 2.12, 2.15, 12.2, -1.8], ["Ti", 2.08, 2, 5, 1.97, 2.08, 10.7, 1.62], ["N", 2.02, 2, 5, 2.0, 2.08, 10.6, -1.68], ["N", 0.78, 2, 6, 2.1, 2.14, 9.8, -1.82], ["Ti", 0.72, 2, 6, 1.98, 2.12, 9.7, 1.88], ["Ti", 1.65, 2, 5, 1.97, 2.06, 10.5, 1.84], ["N", 1.52, 2, 5, 1.96, 2.09, 11.0, -1.78], ["Ti", 2.72, 2, 6, 2.0, 2.15, 9.9, 1.87], ["N", 2.85, 2, 6, 2.02, 2.14, 9.8, -1.86], ["Ti", "bulk", null, 6, 2.12, 2.12, 9.5, 1.83], ["N", "bulk", null, 6, 2.12, 2.12, 9.5, -1.83]]}, "r²SCAN_other_forms": [{"repeat_in_coincidence_cells": 1, "boundary_energy_J_m2": 2.288, "excess_volume_A3_per_A2": 0.66}, {"repeat_in_coincidence_cells": 1, "boundary_energy_J_m2": 2.298, "excess_volume_A3_per_A2": 0.52}], "r²SCAN_structure": {"about": "The relaxed bicrystal, in Cartesian Å. One boundary lies at z = 12.13, and the other at about 0.", "cell": [[4.232, 0.0, 0.0], [0.0, 12.339, 0.0], [0.0, 0.0, 24.255]], "atoms": ["N 1.06 8.22 0.62", "Ti 3.17 8.20 0.66", "Ti 1.06 3.51 0.72", "N 3.17 3.57 0.78", "N 1.06 11.15 0.92", "Ti 3.17 11.09 0.97", "N 3.17 6.45 1.52", "Ti 1.06 6.55 1.65", "N 1.06 1.85 2.02", "Ti 3.17 1.84 2.08", "N 3.17 9.44 2.24", "Ti 1.06 9.43 2.28", "Ti 3.17 4.72 2.55", "N 1.06 4.68 2.60", "Ti 1.06 12.31 2.72", "N 3.17 12.31 2.85", "N 1.06 7.59 3.38", "Ti 3.17 7.60 3.43", "N 3.17 2.92 3.73", "Ti 1.06 2.92 3.75", "Ti 3.17 10.57 3.99", "N 1.06 10.55 4.03", "N 3.17 5.80 4.45", "Ti 1.06 5.79 4.48", "N 1.06 1.08 4.77", "Ti 3.17 1.06 4.81", "Ti 1.06 8.68 5.17", "N 3.17 8.73 5.18", "Ti 3.17 3.99 5.49", "N 1.06 4.00 5.55", "Ti 1.06 11.61 5.81", "N 3.17 11.60 5.85", "N 1.06 6.91 6.28", "Ti 3.17 6.90 6.32", "N 3.17 2.17 6.57", "Ti 1.06 2.18 6.63", "N 1.06 9.78 6.95", "Ti 3.17 9.83 6.96", "Ti 1.06 5.11 7.32", "N 3.17 5.09 7.36", "Ti 3.17 0.38 7.65", "N 1.06 0.37 7.67", "N 3.17 7.96 8.10", "Ti 1.06 7.94 8.14", "Ti 3.17 3.25 8.38", "N 1.06 3.25 8.40", "Ti 1.06 10.91 8.70", "N 3.17 10.92 8.75", "N 1.06 6.19 9.28", "Ti 3.17 6.20 9.41", "N 3.17 1.49 9.53", "Ti 1.06 1.45 9.58", "Ti 3.17 9.08 9.85", "N 1.06 9.07 9.89", "Ti 1.06 4.33 10.05", "N 3.17 4.32 10.10", "Ti 3.17 11.96 10.47", "N 1.06 12.06 10.61", "Ti 1.06 7.42 11.16", "N 3.17 7.35 11.21", "N 1.06 2.60 11.35", "Ti 3.17 2.66 11.40", "Ti 1.06 10.30 11.47", "N 3.17 10.29 11.51", "N 3.17 4.12 12.74", "Ti 1.06 4.13 12.79", "Ti 3.17 8.83 12.85", "N 1.06 8.77 12.90", "N 3.17 1.19 13.05", "Ti 1.06 1.25 13.10", "N 1.06 5.89 13.65", "Ti 3.17 5.79 13.78", "N 3.17 10.49 14.15", "Ti 1.06 10.50 14.21", "N 1.06 2.90 14.36", "Ti 3.17 2.91 14.40", "Ti 1.06 7.62 14.67", "N 3.17 7.66 14.73", "Ti 3.17 0.03 14.84", "N 1.06 0.03 14.98", "N 3.17 4.75 15.50", "Ti 1.06 4.74 15.55", "N 1.06 9.42 15.86", "Ti 3.17 9.41 15.88", "Ti 1.06 1.77 16.11", "N 3.17 1.79 16.16", "N 1.06 6.54 16.58", "Ti 3.17 6.55 16.60", "N 3.17 11.26 16.89", "Ti 1.06 11.27 16.94", "Ti 3.17 3.66 17.29", "N 1.06 3.61 17.30", "Ti 1.06 8.35 17.62", "N 3.17 8.34 17.68", "Ti 3.17 0.73 17.94", "N 1.06 0.74 17.98", "N 3.17 5.43 18.41", "Ti 1.06 5.44 18.45", "N 1.06 10.17 18.70", "Ti 3.17 10.16 18.76", "N 3.17 2.56 19.08", "Ti 1.06 2.51 19.09", "Ti 3.17 7.23 19.44", "N 1.06 7.25 19.49", "Ti 1.06 11.96 19.78", "N 3.17 11.97 19.80", "N 1.06 4.38 20.23", "Ti 3.17 4.40 20.27", "Ti 1.06 9.09 20.50", "N 3.17 9.09 20.52", "Ti 3.17 1.43 20.83", "N 1.06 1.42 20.88", "N 3.17 6.14 21.41", "Ti 1.06 6.14 21.54", "N 1.06 10.85 21.66", "Ti 3.17 10.88 21.71", "Ti 1.06 3.26 21.98", "N 3.17 3.27 22.02", "Ti 3.17 8.01 22.17", "N 1.06 8.02 22.23", "Ti 1.06 0.38 22.60", "N 3.17 0.28 22.74", "Ti 3.17 4.92 23.29", "N 1.06 4.98 23.33", "N 3.17 9.74 23.48", "Ti 1.06 9.68 23.53", "Ti 3.17 2.04 23.60", "N 1.06 2.05 23.64"]}, "run_times": ["search for the boundary's low forms, on the learned potential NEP89 (in LAMMPS) and the learned potential PET-MAD, 2 runs: 492 to 648 s each on 16 vCPUs (AMD EPYC, Intel Xeon).", "r²SCAN relaxation of the bulk, in our DFT code (2 atoms): 16 s on 16 vCPUs (AMD EPYC).", "r²SCAN relaxation of one form of the boundary, with single points of it and of the perfect crystal, in our DFT code, 2 runs (128 atoms): 698 to 1,017 s each on 16 vCPUs (Intel Xeon).", "r²SCAN relaxation of one form of the boundary, with single points of it and of the perfect crystal, in our DFT code (136 atoms): 792 s on 32 vCPUs (Intel Xeon).", "r²SCAN single points of the bicrystal and the perfect crystal, in our DFT code, 3 runs (128 to 136 atoms): 1,380 to 2,132 s each on 32 vCPUs (AMD EPYC 9755).", "search for the weakest cut, on the learned potential PET-MAD, 2 runs (128 to 256 atoms): 114 s each on 16 vCPUs (AMD EPYC, Intel Xeon).", "r²SCAN relaxation and single point of the cleaved cell, in our DFT code (128 atoms): 2,319 s on 32 vCPUs (AMD EPYC 9755).", "search for the weakest cut, by annealing on broken bonds and then on the learned potential PET-MAD, 2 runs (128 to 256 atoms): 204 to 222 s each on 16 vCPUs (AMD EPYC, Intel Xeon).", "r²SCAN relaxation and single point of the cleaved cell, in our DFT code, 2 runs (128 atoms): 76 to 84 s each on one H100.", "PBEsol relaxation of the bulk, in our DFT code (2 atoms): 14 s on 16 vCPUs (AMD EPYC).", "PBEsol single points of the bicrystal and the perfect crystal, in our DFT code (66 atoms): 492 s on 16 vCPUs (Intel Xeon).", "PBEsol single point of the cleaved cell, in our DFT code (128 atoms): 26 s on one H100.", "RPBE relaxation of the bulk, in our DFT code (2 atoms): 17 s on 16 vCPUs (AMD EPYC).", "RPBE single points of the bicrystal and the perfect crystal, in our DFT code (128 atoms): 648 s on 16 vCPUs (AMD EPYC).", "RPBE single point of the cleaved cell, in our DFT code (128 atoms): 31 s on one H100.", "search for the perfect crystal's weakest flat cut, on the learned potential PET-MAD (78 atoms): 39 s on 8 vCPUs (AMD EPYC).", "r²SCAN relaxation and single point of the cleaved cell, in our DFT code (78 atoms): 558 s on 16 vCPUs (Intel Xeon)."]}